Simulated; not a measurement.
{"material": "Fm-3m ScAs(100) on I4/mcm AgAuF₄(100)", "family": "metals on semiconductors and insulators", "design": {"substrate": "AgAuF4", "film": "ScAs", "fit": 1}, "method": "One abrupt interface between two stoichiometric slabs in vacuum, at 0 K, with the film strained to the substrate. Indices are on the axes of each space group's standard setting. Each crystal was relaxed beforehand in r²SCAN+rVV10 in VASP. The learned potential PET-MAD ranked its faces and endings, and with D3 chose the arrangement, and but for magnetic metals and some other magnets set the film's thinning and inner displacements and each slab's far face, which DFT holds as they are. r²SCAN+rVV10 in our DFT code (PAW, 480 eV, dipole correction) relaxed up to 6 Å on each side of the interface, and the same atoms of each slab alone, for up to three pairs of endings. The values are those of the pair with the highest work of separation less the cost of its two cuts, which is the potential's less what the bare slabs gain in DFT. Band edges are those of the unstrained bulk crystals in HSE06, plus any spin–orbit shift from r²SCAN in VASP, lined up by the atoms' potentials in each slab's middle, and followed to the interface along any field there.", "check_against_measurements": {"summary": "The barriers were compared with published measurements on 249 pairs, whatever face was measured and with a pair's two barriers related by its measured gap, and were 0.45 eV off for electrons and 0.53 for holes (root mean square), with the largest misses on wide gaps. Their differences between two substrates under one metal beat predicting none, though for electrons only narrowly without the gaps of over 5 eV, but those between two metals on one substrate didn't: they were 0.44 eV off against 0.38, though 70% of those measured at 0.2 eV or more had the right sign. The works were compared with those of 62 pairs, mostly from liquid drops on ceramics or glass and then raised by 28% (the median by which the solid metals' calculated surface energies exceed their liquids' measured surface tensions), and were 0.76 J/m² too high on average, most of all on nitrides, SiC and diamond, and their differences were worse than predicting none (1.04 against 0.54 J/m²). The dipole is unchecked. Where two metals' barriers were calculated to differ by 0.65 eV or more, the measured difference was typically a third of that, so a ranking of metals is the calculation's, and may not hold in real contacts. The 25 electron barriers that were calculated at 0.6 eV or less, with 1.5 eV or more for holes, were 0.5 eV too low on average. About a fifth of the library was added after this comparison: most of its magnets, ordered alloys and semimetals, every crystal of over 24 atoms, and those with Pr, Nd or a noble gas. Eleven electron barriers with those metals, seven of them Cr's, were then 0.77 eV off, or 0.43 without Cr on BN, which was 2.2 eV too low. Three more were stopped unfinished.", "properties": {"electron barrier": {"bar": "missed, with an error in a change of substrate of 0.63 eV, against a bar of 0.40 and 1.31 for predicting no change", "least_change_taken_as_resolved": "0.65 eV"}, "hole barrier": {"bar": "missed, with an error in a change of substrate of 0.80 eV, against a bar of 0.40 and 1.71 for predicting no change", "least_change_taken_as_resolved": "0.8 eV"}}, "failed": {"a barrier's change between two metals on one substrate": "an error of 0.44 eV, against a bar of 0.40 and 0.38 for predicting no change", "work of separation": "an error in a change of 1.04 J/m², against a bar of 0.45 and 0.54 for predicting no change"}}, "known_limit": "Against measurements of liquid metals on crystals with a gap, this method's works of separation did worse than predicting no change. They are those of ideal, clean faces, and can be many times the measured ones, above all on diamond, SiC and nitrides. Our DFT code often warns that a k-mesh, which is shifted off Γ, lacks the crystal's symmetry. For 107 bulk crystals with that warning, the HSE06 gaps were within 0.1 eV of VASP's. Its effect on the slabs is untested.", "warnings": ["Nothing tests how far the two crystals would react in time, or whether this interface could be grown. Other faces, endings or oxygen contents can give very different values."], "caution": "Some of these results are doubtful; see the notes after them.", "substrate": {"formula": "AgAuF4", "space_group": "I4/mcm", "lattice_lengths_A": [5.623, 5.623, 10.803], "face": "(100)", "cells_in_the_ending": 1, "outer_planes_before_relaxing": "F₄, Ag₂Au₂ at 1.0 Å, F₄ at 2.0 Å, F₄ at 2.8 Å", "on_the_relaxed_bare_face": "each element's outermost atom lies at a depth of 0.0 Å for F, 0.9 Å for Au and 1.0 Å for Ag", "hse06_gap_eV": 2.3, "r2scan_rvv10_gap_without_spin_orbit_coupling_eV": 1.03, "spin_orbit_coupling_included": true, "bare_ionisation_energy_eV": 7.97, "bare_electron_affinity_eV": 5.67}, "film": {"formula": "ScAs", "space_group": "Fm-3m", "lattice_lengths_A": [5.47, 5.47, 5.47], "face": "(100)", "cells_in_the_ending": 1, "outer_planes_before_relaxing": "ScAs, ScAs at 2.7 Å", "on_the_relaxed_bare_face": "each element's outermost atom lies at a depth of 0.0 Å for As and 0.2 Å for Sc", "note": "The lattice lengths are the unstrained crystal's, and the bare levels the strained film's.", "bare_work_function_eV": 4.34}, "fit": "4 cells of ScAs(100) on 1 of AgAuF₄(100), with [001] along [010], in 60.7 Å² and 136 atoms; the film is strained by +2.8% and −1.3% in the plane and −0.1% along its normal", "values": {"electron_barrier_eV": 1.52, "hole_barrier_eV": 0.78, "work_of_separation_J_per_m2": 1.94, "shortest_distance_across_A": 1.85, "interface_dipole_eV": -2.85}, "standard_errors": {"electron_barrier_eV": 0.2, "hole_barrier_eV": 0.2, "interface_dipole_eV": 0.2}, "definitions": {"electron_barrier_eV": "The substrate's conduction edge less the Fermi level.", "hole_barrier_eV": "The Fermi level less the substrate's valence edge.", "work_of_separation_J_per_m2": "The energy to part the interface into two relaxed slabs, with the film still strained.", "shortest_distance_across_A": "The shortest distance between an atom of the substrate and one of the film.", "interface_dipole_eV": "How far joining raises the film's levels against the substrate's, from where a common vacuum level puts them.", "standard_errors": "Rough allowances for tied endings, a field in a slab, charge in r²SCAN's bands or a semimetal's gap on the k-mesh. They aren't statistical, and leave out the method's own error."}, "search": ["the learned potential PET-MAD, with D3's dispersion, relaxed 32 placings, and has a work of separation of 2.31 J/m² for this one", "AgAuF₄ ends, before relaxing and in one cell of its face, in F₄, Ag₂Au₂ at 1.0 Å, F₄ at 2.0 Å, F₄ at 2.8 Å", "ScAs ends, before relaxing and in one cell of its face, in ScAs, ScAs at 2.7 Å"], "other_endings": [], "bonding": "shortest distance across 1.85 Å (Sc–F, the film's atom first); contacts within 1.17 times their covalent radii and 0.7 Å of both atoms' shortest: Sc–F 6.6 per nm² at 1.85–1.88 Å, As–Au 3.3 per nm² at 2.38 Å, As–Ag 3.3 per nm² at 2.67 Å", "structure": {"cell_A": [[5.623, 0.0, 0.0], [0.0, 10.803, 0.0], [0.0, 0.0, 48.0]], "symbols": "F F F F Ag Ag Au Au F F F F F F F F Ag Ag Au Au F F F F F F F F Ag Ag Au Au F F F F F F F F Ag Ag Au Au F F F F F F F F Ag Ag Au Au F F F F F F F F Ag Ag Au Au F F F F F F F F Ag Ag Au Au F F F F F F F F Ag Ag Au Au F F F F Sc As Sc As Sc As Sc As Sc As Sc As Sc As Sc As Sc As Sc As Sc As Sc As Sc As Sc As Sc As Sc As Sc As Sc As Sc As Sc As", "substrate_atoms": 96, "positions_from_the_learned_potential_A": [[1.2, 6.76, 6.87], [4.45, 9.42, 6.87], [1.19, 4.03, 6.87], [4.43, 1.35, 6.87], [2.81, 2.69, 7.84], [2.81, 8.1, 7.85], [0.16, 5.4, 7.76], [5.47, 10.8, 7.76], [4.7, 4.04, 8.67], [0.91, 1.36, 8.67], [4.72, 6.76, 8.67], [0.93, 9.44, 8.67], [3.75, 1.38, 9.72], [1.87, 4.01, 9.72], [3.76, 9.42, 9.73], [1.87, 6.78, 9.72], [0.0, 8.1, 10.63], [5.62, 2.7, 10.63], [2.78, 10.8, 10.69], [2.85, 5.4, 10.69], [1.8, 9.42, 11.66], [3.82, 6.78, 11.66], [1.8, 1.38, 11.66], [3.82, 4.02, 11.66], [0.98, 6.78, 12.56], [4.64, 9.42, 12.56], [0.98, 4.02, 12.56], [4.64, 1.38, 12.56], [2.81, 2.7, 13.54], [2.81, 8.1, 13.54], [5.62, 5.4, 13.54], [5.62, 0.0, 13.54], [4.64, 4.02, 14.53], [0.98, 1.38, 14.53], [4.64, 6.78, 14.53], [0.98, 9.42, 14.53], [3.79, 1.38, 15.37], [1.83, 4.02, 15.37], [3.79, 9.42, 15.37], [1.83, 6.78, 15.37], [5.62, 8.1, 16.35], [5.62, 2.7, 16.35], [2.81, 0.0, 16.35], [2.81, 5.4, 16.35], [1.83, 9.42, 17.34], [3.79, 6.78, 17.34], [1.83, 1.38, 17.34], [3.79, 4.02, 17.34], [0.98, 6.78, 18.18], [4.64, 9.42, 18.18], [0.98, 4.02, 18.18], [4.64, 1.38, 18.18], [2.81, 2.7, 19.17], [2.81, 8.1, 19.17], [5.62, 5.4, 19.17], [5.62, 0.0, 19.17], [4.64, 4.02, 20.15], [0.98, 1.38, 20.15], [4.64, 6.78, 20.15], [0.98, 9.42, 20.15], [3.79, 1.38, 20.99], [1.83, 4.02, 20.99], [3.79, 9.42, 20.99], [1.83, 6.78, 20.99], [5.62, 8.1, 21.98], [5.62, 2.7, 21.98], [2.81, 0.0, 21.98], [2.81, 5.4, 21.98], [1.83, 9.42, 22.96], [3.79, 6.78, 22.96], [1.83, 1.38, 22.96], [3.79, 4.02, 22.96], [0.95, 6.77, 23.79], [4.65, 9.44, 23.78], [0.97, 4.04, 23.78], [4.66, 1.37, 23.79], [2.79, 2.73, 25.02], [2.83, 8.13, 25.02], [5.6, 5.39, 24.79], [0.02, 10.79, 24.79], [4.58, 4.0, 25.71], [1.08, 1.34, 25.73], [4.55, 6.74, 25.74], [1.05, 9.41, 25.7], [4.05, 1.35, 26.43], [1.56, 4.08, 26.46], [4.07, 9.48, 26.46], [1.56, 6.75, 26.42], [5.57, 8.07, 27.59], [0.06, 2.66, 27.59], [3.5, 0.1, 28.05], [2.14, 5.5, 28.05], [0.69, 10.65, 28.15], [2.74, 8.21, 28.19], [2.85, 2.79, 28.19], [4.95, 5.23, 28.15], [0.0, 5.17, 40.95], [2.82, 5.17, 41.13], [2.82, 5.16, 38.35], [0.01, 5.16, 38.32], [0.01, 5.16, 35.61], [2.82, 5.16, 35.61], [2.79, 5.17, 32.9], [5.61, 5.16, 32.91], [5.62, 5.18, 29.9], [2.79, 5.1, 30.28], [0.0, 10.57, 40.95], [2.82, 10.57, 41.13], [2.82, 10.57, 38.35], [0.01, 10.57, 38.32], [0.01, 10.56, 35.61], [2.82, 10.56, 35.61], [2.85, 10.57, 32.9], [0.03, 10.56, 32.91], [0.02, 10.58, 29.89], [2.84, 10.5, 30.29], [2.82, 7.87, 40.95], [0.01, 7.87, 41.13], [0.01, 7.87, 38.35], [2.82, 7.87, 38.32], [2.82, 7.86, 35.61], [0.01, 7.86, 35.61], [0.0, 7.86, 32.84], [2.81, 7.87, 32.93], [2.75, 7.77, 29.98], [5.57, 7.87, 30.18], [2.82, 2.47, 40.95], [0.01, 2.47, 41.13], [0.01, 2.46, 38.35], [2.82, 2.46, 38.32], [2.82, 2.46, 35.61], [0.01, 2.46, 35.61], [0.01, 2.46, 32.84], [2.83, 2.47, 32.93], [2.89, 2.36, 29.99], [0.06, 2.47, 30.18]], "relaxed_positions_A": [[1.2, 6.76, 6.87], [4.45, 9.42, 6.87], [1.19, 4.03, 6.87], [4.43, 1.35, 6.87], [2.81, 2.69, 7.84], [2.81, 8.1, 7.85], [0.16, 5.4, 7.76], [5.47, 10.8, 7.76], [4.7, 4.04, 8.67], [0.91, 1.36, 8.67], [4.72, 6.76, 8.67], [0.93, 9.44, 8.67], [3.75, 1.38, 9.72], [1.87, 4.01, 9.72], [3.76, 9.42, 9.73], [1.87, 6.78, 9.72], [0.0, 8.1, 10.63], [5.62, 2.7, 10.63], [2.78, 10.8, 10.69], [2.85, 5.4, 10.69], [1.8, 9.42, 11.66], [3.82, 6.78, 11.66], [1.8, 1.38, 11.66], [3.82, 4.02, 11.66], [0.98, 6.78, 12.56], [4.64, 9.42, 12.56], [0.98, 4.02, 12.56], [4.64, 1.38, 12.56], [2.81, 2.7, 13.54], [2.81, 8.1, 13.54], [5.62, 5.4, 13.54], [5.62, 0.0, 13.54], [4.64, 4.02, 14.53], [0.98, 1.38, 14.53], [4.64, 6.78, 14.53], [0.98, 9.42, 14.53], [3.79, 1.38, 15.37], [1.83, 4.02, 15.37], [3.79, 9.42, 15.37], [1.83, 6.78, 15.37], [5.62, 8.1, 16.35], [5.62, 2.7, 16.35], [2.81, 0.0, 16.35], [2.81, 5.4, 16.35], [1.83, 9.42, 17.34], [3.79, 6.78, 17.34], [1.83, 1.38, 17.34], [3.79, 4.02, 17.34], [0.98, 6.78, 18.18], [4.64, 9.42, 18.18], [0.98, 4.02, 18.18], [4.64, 1.38, 18.18], [2.81, 2.7, 19.17], [2.81, 8.1, 19.17], [5.62, 5.4, 19.17], [5.62, 0.0, 19.17], [4.64, 4.02, 20.15], [0.98, 1.38, 20.15], [4.64, 6.78, 20.15], [0.98, 9.42, 20.15], [3.79, 1.38, 20.99], [1.83, 4.02, 20.99], [3.79, 9.42, 20.99], [1.83, 6.78, 20.99], [5.62, 8.1, 21.98], [5.62, 2.7, 21.98], [2.81, 0.0, 21.98], [2.81, 5.4, 21.98], [1.83, 9.42, 22.96], [3.79, 6.78, 22.96], [1.83, 1.38, 22.96], [3.79, 4.02, 22.96], [0.97, 6.77, 23.78], [4.62, 9.42, 23.78], [1.01, 4.02, 23.77], [4.65, 1.37, 23.78], [2.76, 2.74, 24.93], [2.86, 8.14, 24.93], [5.63, 5.38, 24.76], [-0.0, 10.78, 24.76], [4.62, 3.98, 25.67], [1.02, 1.34, 25.72], [4.61, 6.74, 25.73], [1.0, 9.39, 25.67], [3.89, 1.36, 26.35], [1.66, 4.06, 26.5], [3.97, 9.46, 26.5], [1.74, 6.76, 26.35], [5.65, 8.06, 27.5], [-0.02, 2.66, 27.5], [3.52, 0.15, 28.05], [2.11, 5.55, 28.05], [0.63, 10.58, 28.14], [2.71, 8.2, 28.26], [2.88, 2.78, 28.26], [5.0, 5.17, 28.14], [0.0, 5.16, 40.97], [2.82, 5.15, 41.15], [2.82, 5.15, 38.36], [0.0, 5.15, 38.34], [0.0, 5.15, 35.63], [2.82, 5.15, 35.63], [2.78, 5.16, 32.92], [5.59, 5.15, 32.9], [5.61, 5.16, 29.91], [2.82, 5.12, 30.27], [0.0, 10.56, 40.97], [2.82, 10.56, 41.15], [2.82, 10.55, 38.36], [0.0, 10.55, 38.34], [0.0, 10.55, 35.63], [2.82, 10.55, 35.63], [2.86, 10.56, 32.92], [0.04, 10.55, 32.9], [0.03, 10.56, 29.91], [2.81, 10.53, 30.28], [2.81, 7.86, 40.97], [0.0, 7.86, 41.15], [0.0, 7.85, 38.36], [2.81, 7.85, 38.34], [2.82, 7.85, 35.63], [0.0, 7.85, 35.63], [0.01, 7.85, 32.86], [2.82, 7.86, 32.92], [2.76, 7.81, 30.06], [5.56, 7.87, 30.16], [2.81, 2.46, 40.97], [0.0, 2.45, 41.15], [0.0, 2.45, 38.36], [2.81, 2.45, 38.34], [2.82, 2.45, 35.63], [0.0, 2.45, 35.63], [0.0, 2.45, 32.87], [2.81, 2.45, 32.92], [2.86, 2.41, 30.06], [0.06, 2.47, 30.16]], "largest_force_eV_per_A": 0.033}, "notes_on_the_results": {"warnings": ["The Fermi level has reached r²SCAN's own valence band, whose carriers hold it back, so the barriers are less sure. The edges are read just behind the relaxed atoms.", "ScAs has few states at its Fermi level, which its faces, strain or doping can therefore move, and it's calculated without spin–orbit coupling.", "The joined cell has rearranged, moving an atom of F in AgAuF₄ by 1.8 Å, and another search could end elsewhere.", "The crystals have begun to react or mix, and the values include that. These atoms have lost at least half of their shortest bonds to their own crystal, and are bonded to the other: 2 Au of AgAuF₄ (from F to As) and 4 F of AgAuF₄ (from Au to Sc)."]}, "run_times": ["structure search with the learned potential PET-MAD and D3 (136 atoms): 382 s on 16 vCPUs (AMD EPYC).", "r²SCAN+rVV10 potentials and edges of a bulk crystal in our DFT code (12 atoms): 5 s on 16 vCPUs (AMD EPYC).", "HSE06 band edges of a bulk crystal in our DFT code (12 atoms): 8 s on 16 vCPUs (AMD EPYC).", "r²SCAN+rVV10 relaxation of a slab in our DFT code, 3 runs (40 to 136 atoms): 29 to 755 s each on 16 vCPUs (AMD EPYC, Intel Xeon).", "r²SCAN+rVV10 single point of a slab in our DFT code, 2 runs (96 to 136 atoms): 200 to 730 s each on 60 vCPUs (Intel Xeon).", "r²SCAN+rVV10 single point of a slab in our DFT code (40 atoms): 132 s on 16 vCPUs (Intel Xeon)."]}